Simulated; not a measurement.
{"material": "C2/m Pt₃Si(10-1) on P31c Si₃N₄(10-10)", "family": "metals on semiconductors and insulators", "design": {"substrate": "Si3N4 P31c", "film": "Pt3Si", "fit": 1}, "method": "One abrupt interface between two stoichiometric slabs in vacuum, at 0 K, with the film strained to the substrate. Indices are on the axes of each space group's standard setting. Each crystal was relaxed beforehand in r²SCAN+rVV10 in VASP. The learned potential PET-MAD ranked its faces and endings, and with D3 chose the arrangement, and but for magnetic metals and some other magnets set the film's thinning and inner displacements and each slab's far face, which DFT holds as they are. r²SCAN+rVV10 in our DFT code (PAW, 480 eV, dipole correction) relaxed up to 6 Å on each side of the interface, and the same atoms of each slab alone, for up to three pairs of endings. The values are those of the pair with the highest work of separation less the cost of its two cuts, which is the potential's less what the bare slabs gain in DFT. Band edges are those of the unstrained bulk crystals in HSE06, plus any spin–orbit shift from r²SCAN in VASP, lined up by the atoms' potentials in each slab's middle, and followed to the interface along any field there.", "check_against_measurements": {"summary": "The barriers were compared with published measurements on 249 pairs, whatever face was measured and with a pair's two barriers related by its measured gap, and were 0.45 eV off for electrons and 0.53 for holes (root mean square), with the largest misses on wide gaps. Their differences between two substrates under one metal beat predicting none, though for electrons only narrowly without the gaps of over 5 eV, but those between two metals on one substrate didn't: they were 0.44 eV off against 0.38, though 70% of those measured at 0.2 eV or more had the right sign. The works were compared with those of 62 pairs, mostly from liquid drops on ceramics or glass and then raised by 28% (the median by which the solid metals' calculated surface energies exceed their liquids' measured surface tensions), and were 0.76 J/m² too high on average, most of all on nitrides, SiC and diamond, and their differences were worse than predicting none (1.04 against 0.54 J/m²). The dipole is unchecked. Where two metals' barriers were calculated to differ by 0.65 eV or more, the measured difference was typically a third of that, so a ranking of metals is the calculation's, and may not hold in real contacts. The 25 electron barriers that were calculated at 0.6 eV or less, with 1.5 eV or more for holes, were 0.5 eV too low on average. About a fifth of the library was added after this comparison: most of its magnets, ordered alloys and semimetals, every crystal of over 24 atoms, and those with Pr, Nd or a noble gas. Eleven electron barriers with those metals, seven of them Cr's, were then 0.77 eV off, or 0.43 without Cr on BN, which was 2.2 eV too low. Three more were stopped unfinished.", "properties": {"electron barrier": {"bar": "missed, with an error in a change of substrate of 0.63 eV, against a bar of 0.40 and 1.31 for predicting no change", "least_change_taken_as_resolved": "0.65 eV"}, "hole barrier": {"bar": "missed, with an error in a change of substrate of 0.80 eV, against a bar of 0.40 and 1.71 for predicting no change", "least_change_taken_as_resolved": "0.8 eV"}}, "failed": {"a barrier's change between two metals on one substrate": "an error of 0.44 eV, against a bar of 0.40 and 0.38 for predicting no change", "work of separation": "an error in a change of 1.04 J/m², against a bar of 0.45 and 0.54 for predicting no change"}}, "known_limit": "Against measurements of liquid metals on crystals with a gap, this method's works of separation did worse than predicting no change. They are those of ideal, clean faces, and can be many times the measured ones, above all on diamond, SiC and nitrides.", "warnings": ["Only those faces of Si₃N₄ that have small cells were tried, so it may have one of lower energy.", "Nothing tests how far the two crystals would react in time, or whether this interface could be grown. Other faces, endings or oxygen contents can give very different values."], "caution": "Some of these results are doubtful; see the notes after them.", "substrate": {"formula": "Si3N4", "space_group": "P31c", "lattice_lengths_A": [7.744, 7.744, 5.614], "face": "(10-10)", "cells_in_the_ending": 1, "outer_planes_before_relaxing": "Si, SiN at 0.7 Å, N₄ at 1.2 Å, Si at 1.7 Å (the cut goes through a plane of Si₂, and leaves it partly filled, with Si)", "on_the_relaxed_bare_face": "each element's outermost atom lies at a depth of 0.0 Å for Si and 0.1 Å for N", "hse06_gap_eV": 6.14, "r2scan_rvv10_gap_without_spin_orbit_coupling_eV": 5.31, "spin_orbit_coupling_included": false, "bare_ionisation_energy_eV": 6.66, "bare_electron_affinity_eV": 0.52}, "film": {"formula": "Pt3Si", "space_group": "C2/m", "lattice_lengths_A": [7.682, 7.844, 5.382], "face": "(10-1)", "cells_in_the_ending": 1, "outer_planes_before_relaxing": "Si, Pt at 0.3 Å, Pt₄ at 1.1 Å, Pt at 1.9 Å", "on_the_relaxed_bare_face": "each element's outermost atom lies at a depth of 0.0 Å for Si and 0.4 Å for Pt", "note": "The lattice lengths are the unstrained crystal's, and the bare levels the strained film's.", "bare_work_function_eV": 5.2}, "fit": "1 cell of Pt₃Si(10-1) on 1 of Si₃N₄(10-10), with [101] along [0001], in 43.5 Å² and 124 atoms; the film is strained by −0.1% and −1.3% in the plane and +1.0% along its normal", "values": {"electron_barrier_eV": 4.37, "hole_barrier_eV": 1.77, "work_of_separation_J_per_m2": 2.97, "shortest_distance_across_A": 1.73, "interface_dipole_eV": 0.31}, "standard_errors": {}, "definitions": {"electron_barrier_eV": "The substrate's conduction edge less the Fermi level.", "hole_barrier_eV": "The Fermi level less the substrate's valence edge.", "work_of_separation_J_per_m2": "The energy to part the interface into two relaxed slabs, with the film still strained.", "shortest_distance_across_A": "The shortest distance between an atom of the substrate and one of the film.", "interface_dipole_eV": "How far joining raises the film's levels against the substrate's, from where a common vacuum level puts them."}, "search": ["the learned potential PET-MAD, with D3's dispersion, relaxed 32 placings of 2 pairs of endings, and has a work of separation of 3.07 J/m² for this one", "Si₃N₄ ends, before relaxing and in one cell of its face, in Si, SiN at 0.7 Å, N₄ at 1.2 Å, Si at 1.7 Å (the cut goes through a plane of Si₂, and leaves it partly filled, with Si)", "Pt₃Si ends, before relaxing and in one cell of its face, in Si, Pt at 0.3 Å, Pt₄ at 1.1 Å, Pt at 1.9 Å"], "other_endings": ["in the same DFT with Si₃N₄ ending in N₂, Si₂N at 0.5 Å, Si at 1.1 Å, Si at 1.7 Å (the cut goes through a plane of N₄, and leaves it partly filled, with N₂), which ranks 1.19 J/m² behind: electron barrier 4.08 eV, hole barrier 2.06 eV, dipole −1.18 eV and work of separation 2.01 J/m², with a bare ionisation energy of 8.44 eV for Si₃N₄ and Si–N nearest across (its joined cell's furthest atom, of Pt, moved 0.78 Å; less sure, for a rearranged bare slab)"], "bonding": "shortest distance across 1.73 Å (Si–N, the film's atom first); contacts within 1.17 times their covalent radii and 0.7 Å of both atoms' shortest: Si–N 6.9 per nm² at 1.73–1.87 Å, Pt–Si 6.9 per nm² at 2.25–2.45 Å", "structure": {"cell_A": [[5.614, 0.0, 0.0], [0.0, 7.744, 0.0], [0.0, 0.0, 48.0]], "symbols": "Si Si N N N N N Si Si Si Si N N N N N N Si Si Si Si N N N N N Si Si Si Si N N N N N Si Si Si Si N N N N N N Si Si Si Si N N N N N Si Si Si Si N N N N N Si Si Si Si N N N N N N Si Si Si Si N N N N N Si Si Si Pt Pt Pt Pt Pt Pt Si Si Pt Pt Pt Pt Pt Pt Si Si Pt Pt Pt Pt Pt Pt Si Si Pt Pt Pt Pt Pt Pt Si Si Pt Pt Pt Pt Pt Pt Si", "substrate_atoms": 84, "positions_from_the_learned_potential_A": [[5.57, 0.75, 7.44], [2.64, 2.34, 8.06], [1.6, 1.05, 7.58], [4.28, 1.63, 7.91], [2.19, 3.83, 7.72], [0.08, 6.88, 7.93], [2.95, 6.31, 8.29], [1.68, 7.31, 8.54], [4.45, 6.42, 9.05], [4.41, 1.58, 9.73], [2.66, 4.72, 9.03], [4.35, 4.86, 9.73], [2.89, 2.3, 9.88], [1.59, 7.73, 10.21], [4.46, 7.7, 10.23], [0.17, 2.43, 10.22], [1.47, 4.97, 10.35], [5.58, 4.11, 10.66], [1.6, 1.61, 10.74], [1.62, 6.41, 11.3], [4.44, 7.4, 11.9], [0.22, 6.51, 12.32], [3.02, 6.5, 12.29], [5.3, 3.87, 12.39], [1.53, 1.69, 12.47], [4.34, 1.16, 12.77], [5.61, 2.3, 13.04], [5.61, 5.22, 13.42], [2.81, 1.35, 13.59], [2.81, 6.17, 13.97], [1.53, 5.03, 14.25], [4.34, 5.56, 14.55], [2.49, 7.74, 14.63], [0.22, 2.66, 14.73], [3.02, 2.63, 14.75], [1.64, 3.56, 15.16], [4.45, 2.56, 15.74], [4.45, 5.5, 16.28], [2.81, 0.22, 16.31], [4.34, 1.03, 16.56], [3.02, 6.32, 16.84], [1.64, 3.87, 16.86], [4.45, 3.87, 16.86], [0.22, 6.32, 16.88], [1.53, 1.03, 17.17], [5.61, 0.22, 17.41], [1.64, 5.5, 17.44], [1.64, 2.56, 17.98], [4.45, 3.56, 18.56], [0.22, 2.63, 18.97], [3.02, 2.66, 18.99], [5.3, 0.0, 19.1], [1.53, 5.56, 19.17], [4.34, 5.03, 19.48], [5.61, 6.17, 19.75], [5.61, 1.35, 20.13], [2.81, 5.22, 20.3], [2.81, 2.3, 20.68], [1.53, 1.16, 20.95], [4.33, 1.7, 21.22], [2.47, 3.88, 21.33], [0.25, 6.53, 21.43], [3.04, 6.51, 21.44], [1.66, 7.43, 21.9], [4.47, 6.44, 22.42], [4.44, 1.66, 22.94], [2.8, 4.1, 23.01], [4.35, 4.9, 23.21], [3.01, 2.45, 23.5], [1.71, 7.71, 23.64], [4.49, 0.04, 23.49], [0.22, 2.48, 23.5], [1.55, 4.88, 23.94], [5.61, 4.1, 24.08], [1.61, 1.64, 24.08], [1.75, 6.37, 24.82], [4.48, 7.53, 25.18], [0.25, 6.61, 25.72], [3.3, 6.35, 25.66], [5.09, 3.93, 25.75], [1.4, 1.82, 25.78], [4.17, 1.25, 26.02], [5.45, 2.38, 26.47], [2.67, 1.48, 26.88], [1.19, 3.92, 40.56], [4.04, 0.04, 40.18], [2.79, 2.46, 39.6], [2.79, 5.37, 39.6], [5.58, 5.67, 39.65], [5.58, 2.15, 39.65], [1.56, 0.04, 38.77], [4.37, 3.91, 38.55], [3.87, 0.04, 37.97], [1.14, 3.92, 37.69], [5.53, 6.38, 36.9], [5.52, 1.45, 36.91], [2.7, 1.81, 36.85], [2.7, 6.02, 36.85], [4.33, 3.91, 36.17], [1.48, 0.04, 35.74], [1.1, 3.91, 35.36], [3.91, 0.04, 34.98], [2.68, 2.5, 34.19], [2.68, 5.32, 34.19], [5.49, 5.65, 34.19], [5.49, 2.18, 34.19], [1.45, 0.04, 33.4], [4.27, 3.91, 33.03], [3.88, 0.0, 32.64], [1.03, 3.91, 32.2], [5.49, 6.37, 31.45], [5.46, 1.44, 31.49], [2.67, 1.79, 31.56], [2.67, 6.03, 31.51], [4.21, 3.9, 30.69], [1.49, 0.07, 30.35], [0.96, 3.96, 29.81], [3.8, 0.06, 29.62], [2.71, 2.52, 28.88], [2.52, 5.33, 28.79], [5.19, 5.62, 28.73], [5.44, 2.17, 28.75], [1.26, 7.65, 28.1], [4.7, 5.44, 26.49]], "relaxed_positions_A": [[5.57, 0.75, 7.44], [2.64, 2.34, 8.06], [1.6, 1.05, 7.58], [4.28, 1.63, 7.91], [2.19, 3.83, 7.72], [0.08, 6.88, 7.93], [2.95, 6.31, 8.29], [1.68, 7.31, 8.54], [4.45, 6.42, 9.05], [4.41, 1.58, 9.73], [2.66, 4.72, 9.03], [4.35, 4.86, 9.73], [2.89, 2.3, 9.88], [1.59, 7.73, 10.21], [4.46, 7.7, 10.23], [0.17, 2.43, 10.22], [1.47, 4.97, 10.35], [5.58, 4.11, 10.66], [1.6, 1.61, 10.74], [1.62, 6.41, 11.3], [4.44, 7.4, 11.9], [0.22, 6.51, 12.32], [3.02, 6.5, 12.29], [5.3, 3.87, 12.39], [1.53, 1.69, 12.47], [4.34, 1.16, 12.77], [5.61, 2.3, 13.04], [5.61, 5.22, 13.42], [2.81, 1.35, 13.59], [2.81, 6.17, 13.97], [1.53, 5.03, 14.25], [4.34, 5.56, 14.55], [2.49, 7.74, 14.63], [0.22, 2.66, 14.73], [3.02, 2.63, 14.75], [1.64, 3.56, 15.16], [4.45, 2.56, 15.74], [4.45, 5.5, 16.28], [2.81, 0.22, 16.31], [4.34, 1.03, 16.56], [3.02, 6.32, 16.84], [1.64, 3.87, 16.86], [4.45, 3.87, 16.86], [0.22, 6.32, 16.88], [1.53, 1.03, 17.17], [5.61, 0.22, 17.41], [1.64, 5.5, 17.44], [1.64, 2.56, 17.98], [4.45, 3.56, 18.56], [0.22, 2.63, 18.97], [3.02, 2.66, 18.99], [5.3, 0.0, 19.1], [1.53, 5.56, 19.17], [4.34, 5.03, 19.48], [5.61, 6.17, 19.75], [5.61, 1.35, 20.13], [2.81, 5.22, 20.3], [2.81, 2.3, 20.68], [1.53, 1.16, 20.95], [4.33, 1.7, 21.23], [2.48, 3.88, 21.33], [0.24, 6.53, 21.43], [3.03, 6.5, 21.45], [1.66, 7.43, 21.9], [4.46, 6.43, 22.42], [4.44, 1.66, 22.95], [2.8, 4.1, 23.02], [4.35, 4.9, 23.23], [3.01, 2.45, 23.51], [1.7, 7.71, 23.64], [4.49, 0.04, 23.5], [0.21, 2.48, 23.52], [1.55, 4.87, 23.95], [5.61, 4.1, 24.1], [1.61, 1.64, 24.09], [1.74, 6.37, 24.83], [4.47, 7.53, 25.18], [0.23, 6.59, 25.7], [3.29, 6.36, 25.69], [5.12, 3.93, 25.77], [1.4, 1.81, 25.81], [4.18, 1.25, 26.04], [5.47, 2.38, 26.51], [2.69, 1.48, 26.9], [1.23, 3.91, 40.6], [4.07, 0.04, 40.22], [2.82, 2.45, 39.64], [2.82, 5.37, 39.64], [5.61, 5.67, 39.69], [5.62, 2.15, 39.69], [1.6, 0.04, 38.81], [4.4, 3.91, 38.59], [3.91, 0.04, 38.01], [1.17, 3.91, 37.73], [5.56, 6.38, 36.94], [5.56, 1.45, 36.95], [2.73, 1.81, 36.89], [2.73, 6.02, 36.89], [4.36, 3.91, 36.22], [1.52, 0.04, 35.78], [1.13, 3.91, 35.4], [3.95, 0.04, 35.02], [2.72, 2.5, 34.23], [2.72, 5.31, 34.23], [5.52, 5.64, 34.23], [5.52, 2.17, 34.23], [1.48, 0.04, 33.44], [4.3, 3.9, 33.06], [3.9, 0.0, 32.68], [1.06, 3.91, 32.24], [5.49, 6.36, 31.47], [5.48, 1.44, 31.54], [2.68, 1.8, 31.59], [2.67, 6.01, 31.55], [4.21, 3.9, 30.72], [1.48, 0.07, 30.43], [0.9, 3.95, 29.83], [3.77, 0.05, 29.66], [2.71, 2.52, 28.9], [2.49, 5.29, 28.83], [5.18, 5.68, 28.75], [5.43, 2.13, 28.8], [1.31, 7.65, 28.18], [4.7, 5.44, 26.51]], "largest_force_eV_per_A": 0.017}, "notes_on_the_results": {"warnings": ["Alone, the slab of Si₃N₄ has states deep in its gap, as a face that isn't fully reconstructed does. Its bare levels, the dipole and the work may therefore be far from a real surface's, and so may the line-up where the crystals hardly bond.", "The joined cell has rearranged, moving an atom of Si in Pt₃Si by 2.0 Å, and another search could end elsewhere.", "The crystals have begun to react or mix, and the values include that. These atoms have lost at least half of their shortest bonds to their own crystal, and are bonded to the other: 1 Si of Pt₃Si (from Pt to N)."]}, "run_times": ["structure search with the learned potential PET-MAD and D3 (124 atoms): 584 s on 16 vCPUs (AMD EPYC).", "r²SCAN+rVV10 potentials and edges of a bulk crystal in our DFT code (28 atoms): 8 s on 16 vCPUs (AMD EPYC).", "HSE06 band edges of a bulk crystal in our DFT code (28 atoms): 12 s on 16 vCPUs (AMD EPYC).", "r²SCAN+rVV10 relaxation of a slab in our DFT code, 5 runs (40 to 124 atoms): 38 to 344 s each on 16 vCPUs (AMD EPYC, Intel Xeon).", "r²SCAN+rVV10 single point of a slab in our DFT code, 5 runs (40 to 124 atoms): 43 to 231 s each on 16 vCPUs (AMD EPYC, Intel Xeon)."]}